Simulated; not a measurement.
{"title": "Diffusion of Cr through Nb₂N, as an interstitial", "series": ["Cr in conducting nitrides, between the sites", "Guests in Nb₂N, between the sites"], "method": "Plane-wave PAW DFT in our DFT code, in a neutral periodic cell of the ideal crystal, of fixed size, at 0 K, with no zero-point energy or spin–orbit coupling. The learned potential PET-OMat-S 1.0 proposed starting structures, and gives none of the values. r²SCAN relaxed them with quicker settings: a 2×2×2 k-mesh, a smearing of 0.2 eV, coarser grids, larger cores for a host's late metals, and plane waves that fade out around 390 eV. r²SCAN's energies are single points at those structures, on a 6×6×6 mesh (interpolated from a coarser one) with that cutoff at 510 eV and a search for lower electronic and magnetic states, and are extrapolated from a smearing of 0.1 eV to none. PBEsol, RPBE and optB86b-vdW gave single points on the coarse mesh, with spin only where r²SCAN has moments and with those structures stretched to each one's own lattice, and take r²SCAN's correction for the mesh.", "search": "The potential found 19 forms and tried 65 paths between them. r²SCAN then made 26 relaxations, screened the saddles that could matter by single points, and made 13 climbing-image elastic bands, from bent starts. No saddle's vibrations were calculated. The search lets the guest push out a host atom that stays near, but adds no other defect to the ideal crystal. This is diffusion through the perfect lattice, while in a real film grain boundaries are often much faster.", "definitions": "The migration barrier is the highest saddle of the lowest path found on which the guest can travel without end, over the defect's lowest form. The highest saddle over the guest's own element is the solution energy plus the barrier. The guest comes from body-centred cubic Cr, begun antiferromagnetic, whose atoms' moments, in μB, are 2.5 in r²SCAN, 0.0 in PBEsol, 1.4 in RPBE and 0.8 in optB86b-vdW. A relaxation volume is by how much the defect would swell the crystal at a fixed shape (which the bulk modulus also assumes), and directions are on the conventional cell's three axes.", "known_errors": "Interstitials' barriers in compounds haven't been checked against measurements. In tests, a final mesh 1.6 times as dense moved 9 barriers by 0.01 eV on average (0.4% of their size, and 0.03 eV at most), and 21 vacancies' formation energies by 0.03 eV on average (1.4% of their size, and 0.13 eV at most). Cells of twice the size moved 14 barriers by 0.09 eV on average (3.0% of their size, and 0.39 eV at most), and 12 vacancies' formation energies by 0.07 eV on average (2.3% of their size, and 0.29 eV at most). VASP in our DFT code's place moved 7 barriers by 0.01 eV on average (0.3% of their size, and 0.02 eV at most), and 4 vacancies' formation energies by 0.01 eV on average (0.3% of their size, and 0.02 eV at most). The search can miss a lower path or form. Of 53 routes that a test searched again, twice as hard and with other potentials, 4 ended with a saddle or a resting form over 0.1 eV lower, and 2 with one that much higher, by up to 23% of the barrier. ", "host": {"name": "Nb₂N", "structure": "ε-Fe₂N type, a hexagonal metal with half its octahedral holes filled", "space_group": "P-31m (162)", "r²SCAN lattice constants, Å": [5.304, 5.304, 4.977], "r²SCAN bulk modulus, GPa": 270, "supercell": "108 sites, at least 11.72 Å from their images", "formation energy, eV per atom": {"r²SCAN": -1.05, "PBEsol": -1.07, "RPBE": -0.81, "optB86b-vdW": -1.05}, "r²SCAN mean Bader charges, e": {"Nb": 0.89, "N": -1.78}, "r²SCAN chemical potentials, in eV from the pure elements'": {"Nb-rich": {"Nb": 0.0, "N": -3.15}, "N-rich": {"Nb": -1.58, "N": 0.0}}}, "values": {"migration barrier, eV": {"r²SCAN": 0.94, "PBEsol": 0.74, "RPBE": 0.82, "optB86b-vdW": 0.77}, "solution energy, eV": {"r²SCAN": 5.46, "PBEsol": 5.35, "RPBE": 5.2, "optB86b-vdW": 5.14}, "highest saddle over the guest's own element, eV": {"r²SCAN": 6.4, "PBEsol": 6.09, "RPBE": 6.02, "optB86b-vdW": 5.91}, "directions": "That barrier is for travel within the (0 0 1) plane or any equivalent.", "migration barrier in all three dimensions, eV": {"r²SCAN": 1.08, "PBEsol": 0.99, "RPBE": 0.97, "optB86b-vdW": 1.02}, "with the guest never resting on a host atom's site": {"lowest such form over the lowest of all, eV": {"r²SCAN": 0.16, "PBEsol": 0.04, "RPBE": 0.08, "optB86b-vdW": 0.06}, "migration barrier from that form, eV": {"r²SCAN": 0.78, "PBEsol": 0.7, "RPBE": 0.74, "optB86b-vdW": 0.71}}, "agreement": "r²SCAN, PBEsol, RPBE and optB86b-vdW put the migration barrier from 0.74 to 0.94 eV, a spread of 21% of r²SCAN's value."}, "rates": {"about": "Each is log₁₀ of a rate in s⁻¹, as ν exp(−E/kT) with that functional's energy. ν is 5.1 THz, the frequency in a sine-shaped well of the limiting hop's r²SCAN height, length and mass. That leaves out the entropy and the number of equivalent hops, which can add two or more decades, and an error of 0.1 eV is 0.75 decades at 400 °C.", "one interstitial's passages over the highest saddle": {"100 °C": {"r²SCAN": 0.1, "PBEsol": 2.7, "RPBE": 1.7, "optB86b-vdW": 2.2}, "400 °C": {"r²SCAN": 5.7, "PBEsol": 7.2, "RPBE": 6.6, "optB86b-vdW": 6.9}, "800 °C": {"r²SCAN": 8.3, "PBEsol": 9.2, "RPBE": 8.9, "optB86b-vdW": 9.1}}}, "the lowest form, in r²SCAN": {"form": "The guest is on a site of N, 0.13 Å from its centre. An atom of N lies off the sites, 2.15 Å from the guest.", "guest's nearest atoms' distances, Å": {"N": [2.15], "Nb": [2.35, 2.36, 2.36, 2.38, 2.38, 2.38]}, "guest's Bader charge, e": -0.69, "guest's Bader volume, Å³": 13.9, "guest's moment, μB": 0.0, "relaxation volume, Å³": 15.3, "atoms around the guest (x y z from it, Å)": "N 0.00 0.01 2.15; Nb -2.00 -0.17 1.23; Nb 1.16 -1.64 1.23; Nb 0.85 1.82 1.23; Nb -1.05 -1.54 -1.47; Nb 1.87 -0.13 -1.47; Nb -0.82 1.69 -1.47; N -2.76 -1.57 -0.16; N 2.75 -1.59 -0.16; N 0.01 3.19 -0.16"}, "the highest saddle, in r²SCAN": {"on a hop in which": "the guest moves 1.62 Å", "guest's nearest atoms' distances, Å": {"Nb": [2.05, 2.33, 2.36, 2.49], "N": [2.15, 2.38]}, "guest's Bader charge, e": -0.09, "guest's Bader volume, Å³": 12.1, "guest's moment, μB": 0.0, "relaxation volume, Å³": 12.8, "atoms around the guest (x y z from it, Å)": "Nb -1.09 1.47 -0.91; N 1.05 0.82 -1.69; Nb 0.30 -0.85 2.15; Nb 2.16 -0.83 -0.46; N -1.54 -0.64 -1.70; Nb -0.64 -2.37 -0.45; N 1.14 -2.32 0.79; Nb 0.20 -0.69 -2.95; Nb 0.17 2.33 1.95; Nb 1.90 2.33 -0.49; N -1.66 2.52 0.81; Nb -2.41 0.84 1.94; Nb -3.29 -0.66 -0.50"}, "path": {"about": "Energies here are r²SCAN's with the quicker settings, over form A, which is the lowest with the final ones. These hops can be repeated without end, and each round advances the guest by 2.65 Å along [1 0 0] on average.", "forms": {"A": {"energy, eV": 0.0, "form": "The guest is on a site of N, 0.13 Å from its centre. An atom of N lies off the sites, 2.15 Å from the guest."}, "B": {"energy, eV": 0.23, "form": "The guest lies off the sites, 2.01 Å from the nearest."}, "C": {"energy, eV": 0.95, "form": "The guest lies off the sites, 1.15 Å from the nearest. Empty or shared site: Nb (1.2 Å from the guest). An atom of Nb lies off the sites, 2.05 Å from the guest."}}, "hops": [{"from": "B", "to": "C", "in which": "the guest moves 1.62 Å", "top, eV": 0.95}, {"from": "C", "to": "B", "in which": "the guest moves 1.62 Å", "top, eV": 0.95}]}, "run_times": ["r²SCAN relaxation of the perfect supercell, in our DFT code (108 atoms): 61 s on 16 vCPUs (AMD EPYC).", "r²SCAN single points at the full cutoff, on the fine mesh with a search for lower electronic states, and on the coarse mesh, in our DFT code (108 atoms): 679 s on 16 vCPUs (AMD EPYC).", "single points in PBEsol, RPBE, optB86b-vdW, in our DFT code (108 atoms): 146 s on 8 vCPUs (AMD EPYC).", "relaxations of a reference crystal or molecule in each functional, in our DFT code, 8 runs (1 to 9 atoms): 7 to 87 s each on 8 vCPUs (AMD EPYC).", "a search for forms and paths with the learned potential PET-OMat-S 1.0, which only proposes structures, 2 runs (109 atoms): 780 to 851 s each on 8 vCPUs (Intel Xeon).", "a stretch of the search for the lowest path, which is many r²SCAN relaxations and elastic bands, in our DFT code (109 atoms): 574 s on one H100.", "r²SCAN single points at the full cutoff, on the fine mesh with a search for lower electronic states, and on the coarse mesh, in our DFT code, 6 runs (109 atoms): 36 to 54 s each on one H100.", "single points in PBEsol, RPBE, optB86b-vdW, in our DFT code (109 atoms): 54 s on one H100."]}